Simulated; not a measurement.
{"material": "P4/nmm ZrS(001) on I-42m Ag₂ZnSnS₄(001)", "family": "metals on semiconductors and insulators", "design": {"substrate": "Ag2ZnSnS4", "film": "ZrS", "fit": 1}, "method": "One abrupt interface between two stoichiometric slabs in vacuum, at 0 K, with the film strained to the substrate. Indices are on the axes of each space group's standard setting. Each crystal was relaxed beforehand in r²SCAN+rVV10 in VASP. The learned potential PET-MAD ranked its faces and endings, and with D3 chose the arrangement, and but for magnetic metals and some other magnets set the film's thinning and inner displacements and each slab's far face, which DFT holds as they are. r²SCAN+rVV10 in our DFT code (PAW, 480 eV, dipole correction) relaxed up to 6 Å on each side of the interface, and the same atoms of each slab alone, for up to three pairs of endings. The values are those of the pair with the highest work of separation less the cost of its two cuts, which is the potential's less what the bare slabs gain in DFT. Band edges are those of the unstrained bulk crystals in HSE06, plus any spin–orbit shift from r²SCAN in VASP, lined up by the atoms' potentials in each slab's middle, and followed to the interface along any field there.", "check_against_measurements": {"summary": "The barriers were compared with published measurements on 249 pairs, whatever face was measured and with a pair's two barriers related by its measured gap, and were 0.45 eV off for electrons and 0.53 for holes (root mean square), with the largest misses on wide gaps. Their differences between two substrates under one metal beat predicting none, though for electrons only narrowly without the gaps of over 5 eV, but those between two metals on one substrate didn't: they were 0.44 eV off against 0.38, though 70% of those measured at 0.2 eV or more had the right sign. The works were compared with those of 62 pairs, mostly from liquid drops on ceramics or glass and then raised by 28% (the median by which the solid metals' calculated surface energies exceed their liquids' measured surface tensions), and were 0.76 J/m² too high on average, most of all on nitrides, SiC and diamond, and their differences were worse than predicting none (1.04 against 0.54 J/m²). The dipole is unchecked. Where two metals' barriers were calculated to differ by 0.65 eV or more, the measured difference was typically a third of that, so a ranking of metals is the calculation's, and may not hold in real contacts. The 25 electron barriers that were calculated at 0.6 eV or less, with 1.5 eV or more for holes, were 0.5 eV too low on average. About a fifth of the library was added after this comparison: most of its magnets, ordered alloys and semimetals, every crystal of over 24 atoms, and those with Pr, Nd or a noble gas. Eleven electron barriers with those metals, seven of them Cr's, were then 0.77 eV off, or 0.43 without Cr on BN, which was 2.2 eV too low. Three more were stopped unfinished.", "properties": {"electron barrier": {"bar": "missed, with an error in a change of substrate of 0.63 eV, against a bar of 0.40 and 1.31 for predicting no change", "least_change_taken_as_resolved": "0.65 eV"}, "hole barrier": {"bar": "missed, with an error in a change of substrate of 0.80 eV, against a bar of 0.40 and 1.71 for predicting no change", "least_change_taken_as_resolved": "0.8 eV"}}, "failed": {"a barrier's change between two metals on one substrate": "an error of 0.44 eV, against a bar of 0.40 and 0.38 for predicting no change", "work of separation": "an error in a change of 1.04 J/m², against a bar of 0.45 and 0.54 for predicting no change"}}, "warnings": ["Nothing tests how far the two crystals would react in time, or whether this interface could be grown. Other faces, endings or oxygen contents can give very different values."], "caution": "Some of these results are doubtful; see the notes after them.", "substrate": {"formula": "Ag2ZnSnS4", "space_group": "I-42m", "lattice_lengths_A": [5.451, 5.451, 12.152], "face": "(001)", "cells_in_the_ending": 1, "outer_planes_before_relaxing": "Ag, S₂ at 1.6 Å (the cut goes through a plane of Ag₂, and leaves it partly filled, with Ag)", "on_the_relaxed_bare_face": "each element's outermost atom lies at a depth of 0.0 Å for Ag, 0.4 Å for S, 1.8 Å for Zn and 1.9 Å for Sn", "hse06_gap_eV": 1.32, "r2scan_rvv10_gap_without_spin_orbit_coupling_eV": 0.64, "spin_orbit_coupling_included": true, "bare_ionisation_energy_eV": 5.62, "bare_electron_affinity_eV": 4.3}, "film": {"formula": "ZrS", "space_group": "P4/nmm", "lattice_lengths_A": [3.592, 3.592, 5.526], "face": "(001)", "cells_in_the_ending": 1, "outer_planes_before_relaxing": "S, Zr at 0.6 Å, Zr at 2.7 Å", "on_the_relaxed_bare_face": "each element's outermost atom lies at a depth of 0.0 Å for S and 0.8 Å for Zr", "note": "The lattice lengths are the unstrained crystal's, and the bare levels the strained film's.", "bare_work_function_eV": 3.46}, "fit": "5 cells of ZrS(001) on 2 of Ag₂ZnSnS₄(001), with [2-10] along [110], in 59.4 Å² and 124 atoms; the film is strained by −4.0% and −4.0% in the plane and +5.4% along its normal", "values": {"electron_barrier_eV": -0.06, "hole_barrier_eV": 1.38, "work_of_separation_J_per_m2": 0.46, "shortest_distance_across_A": 2.63, "interface_dipole_eV": -0.79}, "standard_errors": {"electron_barrier_eV": 0.2, "hole_barrier_eV": 0.2, "interface_dipole_eV": 0.2}, "definitions": {"electron_barrier_eV": "The substrate's conduction edge less the Fermi level.", "hole_barrier_eV": "The Fermi level less the substrate's valence edge.", "work_of_separation_J_per_m2": "The energy to part the interface into two relaxed slabs, with the film still strained.", "shortest_distance_across_A": "The shortest distance between an atom of the substrate and one of the film.", "interface_dipole_eV": "How far joining raises the film's levels against the substrate's, from where a common vacuum level puts them.", "standard_errors": "Rough allowances for tied endings, a field in a slab, charge in r²SCAN's bands or a semimetal's gap on the k-mesh. They aren't statistical, and leave out the method's own error."}, "search": ["the learned potential PET-MAD, with D3's dispersion, relaxed 32 placings, and has a work of separation of 0.48 J/m² for this one", "Ag₂ZnSnS₄ ends, before relaxing and in one cell of its face, in Ag, S₂ at 1.6 Å (the cut goes through a plane of Ag₂, and leaves it partly filled, with Ag)", "ZrS ends, before relaxing and in one cell of its face, in S, Zr at 0.6 Å, Zr at 2.7 Å"], "other_endings": [], "bonding": "shortest distance across 2.63 Å (S–Ag, the film's atom first); contacts within 1.17 times their covalent radii and 0.7 Å of both atoms' shortest: S–Ag 3.4 per nm² at 2.63–2.69 Å, Zr–Ag 1.7 per nm² at 3.27 Å", "structure": {"cell_A": [[5.451, 5.451, 0.0], [-5.451, 5.451, 0.0], [0.0, 0.0, 53.76]], "symbols": "Ag S S Zn Sn S S Ag Ag S S Zn Sn S S Ag Ag S S Zn Sn S S Ag Ag S S Zn Sn S S Ag Ag S S Zn Sn S S Ag Ag S S Zn Sn S S Ag Ag S S Zn Sn S S Ag Ag S S Zn Sn S S Ag S Zr Zr S S Zr Zr S S Zr Zr S S Zr Zr S S Zr Zr S S Zr Zr S S Zr Zr S S Zr Zr S S Zr Zr S S Zr Zr S S Zr Zr S S Zr Zr S S Zr Zr S S Zr Zr S S Zr Zr S", "substrate_atoms": 64, "positions_from_the_learned_potential_A": [[-2.73, 5.46, 6.78], [1.13, 1.62, 7.2], [-1.14, 9.29, 7.19], [2.72, 2.73, 8.58], [-0.0, 0.0, 8.64], [-1.43, 6.85, 10.03], [1.42, 4.07, 10.03], [0.0, 2.73, 11.67], [-2.73, 5.45, 11.67], [4.12, 4.12, 13.31], [1.33, 1.33, 13.31], [0.0, 0.0, 14.71], [2.73, 2.73, 14.71], [1.33, 4.12, 16.11], [-1.33, 6.78, 16.11], [-2.73, 5.45, 17.75], [0.0, 2.73, 17.75], [1.4, 1.4, 19.39], [4.05, 4.05, 19.39], [2.73, 2.73, 20.79], [0.0, 0.0, 20.79], [-1.4, 6.85, 22.18], [1.4, 4.05, 22.18], [0.0, 2.73, 23.82], [-2.73, 5.45, 23.82], [-1.32, 9.55, 25.47], [1.33, 1.35, 25.48], [-5.39, 5.39, 26.86], [2.68, 2.78, 26.89], [1.4, 4.31, 28.31], [-1.55, 6.7, 28.34], [0.04, 8.19, 29.34], [2.72, 5.46, 6.78], [1.13, 7.08, 7.2], [-1.14, 3.84, 7.19], [-2.73, 2.73, 8.58], [-0.0, 5.45, 8.64], [4.03, 6.85, 10.03], [-4.03, 4.07, 10.03], [0.0, 8.18, 11.67], [2.73, 5.45, 11.67], [-1.33, 4.12, 13.31], [1.33, 6.78, 13.31], [0.0, 5.45, 14.71], [-2.73, 2.73, 14.71], [-4.12, 4.12, 16.11], [-1.33, 1.33, 16.11], [2.73, 5.45, 17.75], [0.0, 8.18, 17.75], [1.4, 6.85, 19.39], [-1.4, 4.05, 19.39], [-2.73, 2.73, 20.79], [0.0, 5.45, 20.79], [-1.4, 1.4, 22.18], [-4.05, 4.05, 22.18], [0.0, 8.18, 23.82], [2.73, 5.45, 23.82], [-1.33, 4.1, 25.47], [1.25, 6.73, 25.46], [-0.1, 5.47, 26.92], [2.73, 8.08, 26.8], [-3.85, 4.22, 28.22], [3.94, 6.5, 28.19], [-0.14, 2.75, 29.24], [2.17, 8.59, 46.98], [-2.19, 5.32, 46.15], [2.17, 8.59, 44.25], [-2.19, 5.32, 43.42], [2.18, 8.59, 41.02], [-2.18, 5.32, 40.24], [2.18, 8.59, 38.24], [-2.18, 5.32, 37.47], [2.17, 8.59, 35.06], [-2.18, 5.32, 34.24], [2.17, 8.6, 32.31], [-2.19, 5.31, 31.51], [-4.37, 6.41, 46.98], [2.17, 3.14, 46.15], [-4.37, 6.41, 44.25], [2.17, 3.14, 43.42], [-4.37, 6.41, 41.02], [2.18, 3.14, 40.24], [-4.36, 6.41, 38.24], [2.18, 3.14, 37.47], [-4.36, 6.41, 35.07], [2.18, 3.14, 34.25], [-4.36, 6.42, 32.34], [2.19, 3.14, 31.54], [-1.1, 7.5, 46.98], [-0.01, 9.68, 46.15], [-1.1, 7.5, 44.25], [-0.01, 9.68, 43.42], [-1.1, 7.5, 41.02], [-0.0, 9.68, 40.24], [-1.09, 7.5, 38.24], [-0.0, 9.68, 37.47], [-1.09, 7.5, 35.07], [-0.01, 9.68, 34.25], [-1.09, 7.49, 32.3], [-0.02, 9.71, 31.53], [3.26, 5.32, 46.98], [-1.1, 2.05, 46.15], [3.26, 5.32, 44.25], [-1.1, 2.05, 43.42], [3.27, 5.32, 41.02], [-1.09, 2.05, 40.24], [3.27, 5.32, 38.24], [-1.09, 2.05, 37.47], [3.26, 5.33, 35.06], [-1.09, 2.06, 34.27], [3.26, 5.33, 32.33], [-1.1, 2.05, 31.55], [-0.01, 4.23, 46.98], [1.08, 6.41, 46.15], [-0.01, 4.23, 44.25], [1.08, 6.41, 43.42], [-0.0, 4.23, 41.02], [1.09, 6.41, 40.24], [-0.0, 4.23, 38.24], [1.09, 6.41, 37.47], [0.0, 4.24, 35.07], [1.08, 6.42, 34.23], [-0.0, 4.24, 32.31], [1.09, 6.4, 31.47]], "relaxed_positions_A": [[-2.73, 5.46, 6.78], [1.13, 1.62, 7.2], [-1.14, 9.29, 7.19], [2.72, 2.73, 8.58], [-0.0, 0.0, 8.64], [-1.43, 6.85, 10.03], [1.42, 4.07, 10.03], [0.0, 2.73, 11.67], [-2.73, 5.45, 11.67], [4.12, 4.12, 13.31], [1.33, 1.33, 13.31], [0.0, 0.0, 14.71], [2.73, 2.73, 14.71], [1.33, 4.12, 16.11], [-1.33, 6.78, 16.11], [-2.73, 5.45, 17.75], [0.0, 2.73, 17.75], [1.4, 1.4, 19.39], [4.05, 4.05, 19.39], [2.73, 2.73, 20.79], [0.0, 0.0, 20.79], [-1.4, 6.85, 22.18], [1.4, 4.05, 22.18], [0.0, 2.73, 23.82], [-2.73, 5.45, 23.82], [-1.31, 9.56, 25.46], [1.33, 1.35, 25.47], [-5.37, 5.38, 26.87], [2.68, 2.79, 26.88], [1.43, 4.34, 28.29], [-1.57, 6.69, 28.32], [0.05, 8.14, 29.32], [2.72, 5.46, 6.78], [1.13, 7.08, 7.2], [-1.14, 3.84, 7.19], [-2.73, 2.73, 8.58], [-0.0, 5.45, 8.64], [4.03, 6.85, 10.03], [-4.03, 4.07, 10.03], [0.0, 8.18, 11.67], [2.73, 5.45, 11.67], [-1.33, 4.12, 13.31], [1.33, 6.78, 13.31], [0.0, 5.45, 14.71], [-2.73, 2.73, 14.71], [-4.12, 4.12, 16.11], [-1.33, 1.33, 16.11], [2.73, 5.45, 17.75], [0.0, 8.18, 17.75], [1.4, 6.85, 19.39], [-1.4, 4.05, 19.39], [-2.73, 2.73, 20.79], [0.0, 5.45, 20.79], [-1.4, 1.4, 22.18], [-4.05, 4.05, 22.18], [0.0, 8.18, 23.82], [2.73, 5.45, 23.82], [-1.32, 4.1, 25.46], [1.27, 6.75, 25.45], [-0.09, 5.49, 26.91], [2.76, 8.08, 26.81], [-3.84, 4.21, 28.24], [3.96, 6.51, 28.21], [-0.12, 2.79, 29.21], [2.17, 8.6, 46.81], [-2.2, 5.33, 45.98], [2.17, 8.6, 44.08], [-2.2, 5.33, 43.25], [2.17, 8.6, 40.85], [-2.19, 5.33, 40.08], [2.17, 8.6, 38.07], [-2.19, 5.33, 37.3], [2.17, 8.6, 35.07], [-2.19, 5.33, 34.33], [2.16, 8.6, 32.31], [-2.2, 5.32, 31.52], [-4.38, 6.42, 46.81], [2.17, 3.15, 45.98], [-4.38, 6.42, 44.08], [2.17, 3.15, 43.25], [-4.37, 6.42, 40.85], [2.17, 3.15, 40.08], [-4.37, 6.42, 38.07], [2.17, 3.15, 37.3], [-4.37, 6.42, 35.08], [2.17, 3.15, 34.34], [-4.37, 6.41, 32.33], [2.17, 3.14, 31.54], [-1.11, 7.51, 46.81], [-0.02, 9.69, 45.98], [-1.1, 7.51, 44.08], [-0.01, 9.69, 43.25], [-1.1, 7.51, 40.85], [-0.01, 9.69, 40.08], [-1.1, 7.51, 38.07], [-0.01, 9.69, 37.3], [-1.1, 7.51, 35.08], [-0.02, 9.69, 34.34], [-1.11, 7.5, 32.31], [-0.03, 9.7, 31.5], [3.26, 5.33, 46.81], [-1.11, 2.06, 45.98], [3.26, 5.33, 44.08], [-1.1, 2.06, 43.25], [3.26, 5.33, 40.85], [-1.1, 2.06, 40.08], [3.26, 5.33, 38.07], [-1.1, 2.06, 37.3], [3.26, 5.33, 35.07], [-1.1, 2.06, 34.35], [3.24, 5.33, 32.31], [-1.11, 2.07, 31.55], [-0.02, 4.24, 46.81], [1.08, 6.42, 45.98], [-0.01, 4.24, 44.08], [1.08, 6.42, 43.25], [-0.01, 4.24, 40.85], [1.08, 6.42, 40.08], [-0.01, 4.24, 38.07], [1.08, 6.42, 37.3], [-0.01, 4.24, 35.08], [1.08, 6.42, 34.32], [-0.01, 4.25, 32.31], [1.08, 6.42, 31.45]], "largest_force_eV_per_A": 0.077}, "notes_on_the_results": {"known_limit": "Against measurements of liquid metals on crystals with a gap, this method's works of separation did worse than predicting no change. They are those of ideal, clean faces, and can be many times the measured ones, above all on diamond, SiC and nitrides. Our DFT code often warns that a k-mesh, which is shifted off Γ, lacks the crystal's symmetry. For 107 bulk crystals with that warning, the HSE06 gaps were within 0.1 eV of VASP's. Its effect on the slabs is untested. ", "warnings": ["Ag₂ZnSnS₄'s bare levels, and so the dipole, are those of its partly filled plane, and may be far from a real surface's. So may the line-up, where the crystals hardly bond.", "The Fermi level has reached r²SCAN's own conduction band, whose carriers hold it back, so the barriers are less sure. The edges are read just behind the relaxed atoms.", "A negative barrier's size isn't reliable, since the edges were corrected after the charge had settled, and the k-mesh misses the band's extremum. It means that there is little or no barrier, and that the other is about the gap."]}, "run_times": ["structure search with the learned potential PET-MAD and D3 (124 atoms): 247 s on 16 vCPUs (AMD EPYC).", "r²SCAN+rVV10 potentials and edges of a bulk crystal in our DFT code (8 atoms): 5 s on 16 vCPUs (AMD EPYC).", "HSE06 band edges of a bulk crystal in our DFT code (8 atoms): 12 s on 16 vCPUs (AMD EPYC).", "r²SCAN+rVV10 relaxation of a slab in our DFT code, 3 runs (60 to 124 atoms): 27 to 384 s each on 16 vCPUs (AMD EPYC, Intel Xeon).", "r²SCAN+rVV10 single point of a slab in our DFT code, 3 runs (60 to 124 atoms): 33 to 243 s each on 16 vCPUs (AMD EPYC, Intel Xeon)."]}